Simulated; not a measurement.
{"formula": "FrRaNbS4", "space_group": "P2_1/m", "property": "orbital make-up of the electronic states", "method": {"name": "r²SCAN+rVV10, with Löwdin's projections of the states", "program": "our DFT code", "known_error": "In our tests on 61 crystals, our DFT code and VASP agreed within 0.05 eV on a centre and 1 point on a share nine times in ten, but another choice of orbitals often changes a share by 10 to 60% of itself, and typically moves a centre by 0.1 eV, or by 0.3 for an early metal's d and 0.7 for a metal's p."}, "notes": ["Our DFT code projects the states on free atoms' orbitals, made orthogonal by Löwdin's method, and our own script averages over energy, so counts and shares are approximate.", "A shell's centre is the mean energy of the middle 80% of its filled states, over all its element's atoms, and its marks are the means around their 10% and 90% points. Its count includes its share of the bonds, so a formally empty shell has one too.", "Energies are from the valence-band top, and states are counted down to −17 eV. A shell may have gaps between its marks, so its centre is a mean and needn't be a level. Weight in a distant band can pull a mark far out, and the centre too.", "The shares of the highest filled and the lowest empty state are means over any states that are degenerate with them. Those within 0.3 eV can differ, since a flatter band nearby can outweigh that state.", "The rest of the states lies in shells that aren't named, such as most elements' outer s, or in no orbital, as between the atoms. Most metals' empty p shells aren't projected on, so their neighbours' counts and shares take in part of that weight.", "The empty d shell of Ra is projected on for the shares, and not for the counts.", "The d shell of Ra is wide enough to take in part of the neighbours' states, so its weight in the filled states can be too high.", "The values leave out spin–orbit coupling.", "The remaining notes are on the crystal's structure and ground state.", "Nearly all the compounds of Fr and Ra from which the hull is built are copies of like elements' compounds, so a missing competing phase is likelier than usual.", "The gap in r²SCAN+rVV10 is typically 20 to 30% too narrow, by our tests."], "caution": "The crystal's structure or ground state is in some doubt; see the notes after the results.", "structure": {"cell": {"a": 6.85, "b": 7.118, "c": 10.125, "beta": 110.86}, "sites": [["Fr", "2e", 0.1394, 0.25, 0.4076], ["Ra", "2e", 0.2845, 0.25, 0.9754], ["Nb", "2e", 0.6642, 0.25, 0.7889], ["S", "2e", 0.8396, 0.25, 0.0298], ["S", "2e", 0.8942, 0.25, 0.6746], ["S", "4f", 0.5463, 0.0056, 0.2608]], "relaxed_in": "r²SCAN+rVV10", "starting_structure": "a guess, made by putting other elements into another crystal's structure, with its cell estimated from like compounds, by learned potentials and a fit to DFT's volumes"}, "values": {"filled_shells": {"Nb 4d": {"electrons_per_atom": 3.9, "centre_eV": null, "lower_mark_eV": null, "upper_mark_eV": -1.8}, "S 3p": {"electrons_per_atom": 4.8, "centre_eV": -1.54, "lower_mark_eV": -2.6, "upper_mark_eV": -0.5}}, "shares_within_0.3_eV_of_the_valence_band_top_percent": {"S 3p": 94, "Ra 6d": 2, "Nb 4d": 1, "the rest": 3}, "shares_within_0.3_eV_of_the_conduction_band_bottom_percent": {"Nb 4d": 58, "S 3p": 25, "Ra 6d": 8, "the rest": 9}, "shares_of_the_highest_filled_state_percent": {"S 3p": 96, "Nb 4d": 1, "Ra 6d": 1, "the rest": 2}, "shares_of_the_lowest_empty_state_percent": {"Nb 4d": 60, "S 3p": 22, "Ra 6d": 8, "the rest": 10}}, "ground_state": {"method": "r²SCAN+rVV10", "program": "our DFT code", "energy_above_hull_meV_per_atom": 0, "magnetic_order": "none"}, "notes_on_the_results": {"notes": ["Part of Nb 4d lies far down, among the s bands, which pull its lower mark down to −8.3 eV, and can pull its centre too, which comes out at −2.56 eV, so neither is given as a value.", "The remaining notes are on the crystal's structure and ground state.", "The crystal's relaxation moved far from the starting structure."]}, "run_times": {"this_property": ["Our DFT code, r²SCAN+rVV10 single point with density of states, 2 runs (14 atoms, 48 k-points, 432-point k-mesh for the density of states): 81 to 86 s each on 16 vCPUs (Intel Xeon).", "Of these, the runs added for the analysis of the shells (methods run: r²SCAN+rVV10) used 23 vCPU-minutes.", "Of these, the runs added for the analysis of the band edges (methods run: r²SCAN+rVV10) used 22 vCPU-minutes.", "A calculation may also rest on runs that weren't added for it."]}}